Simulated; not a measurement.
{"formula": "Pd8Au2As", "space_group": "P4/mmm", "property": "plasma frequency and Fermi velocity", "method": {"name": "r²SCAN", "program": "The DFT code and BoltzTraP2 26.3.1", "known_error": "In our tests on 28 metals, its plasma frequencies missed the measured ones by 13% in the median and were mostly too high, most of all in the magnets Fe and FeSn, at 1.7 and 2.6 times the measured."}, "notes": ["BoltzTraP2 interpolated the bands from 5066 irreducible k-points. The sums over the Fermi surface are at 300 K, without spin–orbit coupling. The plasma frequency is Drude's, unscreened. All electrons are taken to have one mean free path λ, which isn't calculated. Correlations that make electrons heavier are left out."], "values": {"plasma_frequency_eV": 3.71, "rms_fermi_velocity_1e5_m_per_s": 3.65, "resistivity_times_mean_free_path_1e-16_ohm_m2": 15.3, "lowest_plasma_frequency_eV": 3.34, "highest_plasma_frequency_eV": 3.88, "resistivity_times_mean_free_path_along_best_axis_1e-16_ohm_m2": 13.9, "resistivity_times_mean_free_path_along_worst_axis_1e-16_ohm_m2": 19.1}, "structure": {"cell": {"a": 3.983, "c": 10.956}, "sites": [["Pd", "2e", 0, 0.5, 0.5], ["Pd", "2g", 0, 0, 0.3183], ["Pd", "4i", 0, 0.5, 0.1347], ["Au", "2h", 0.5, 0.5, 0.3206], ["As", "1a", 0, 0, 0]], "relaxed_in": "r²SCAN", "starting_structure": "a guess, made by putting other elements into another crystal's structure, and relaxing or resizing it with learned potentials"}, "ground_state": {"method": "r²SCAN", "program": "dft", "energy_above_hull_meV_per_atom": 0, "magnetic_order": "none"}, "notes_on_the_results": {"notes": ["The plasma frequency is 3.88 eV in the ab plane and 3.34 along c, with a root mean square of 3.71. On their own k-mesh, these sums have 0.63 states per eV and atom at the Fermi level.", "The resistivity times λ is 13.9 × 10⁻¹⁶ Ω m² in the ab plane and 19.1 along c, with a harmonic mean of 15.3."]}, "run_times": {"this_property": ["r²SCAN single point with band energies (11 atoms, 256 k-points, bands at 50 k-points): 21 s on 4 vCPUs (AMD EPYC).", "r²SCAN single point with band energies, 18 runs (11 atoms, 256 k-points): from 13 s (bands at 126 k-points) to 26 s (bands at 724 k-points) on 16 vCPUs (AMD EPYC), summing to 6.5 min.", "BoltzTraP2, band interpolation and Boltzmann transport, 5 runs (11 atoms, 11 bands): from 6 s (288 irreducible k-points) to 23 s (1,887 irreducible k-points) on 4 vCPUs (AMD EPYC), summing to 54 s.", "BoltzTraP2, band interpolation and Boltzmann transport (11 atoms, 11 bands, 5,066 irreducible k-points): 1.9 min on 32 vCPUs (Intel Xeon).", "Together these used 2.8 vCPU-hours."]}}